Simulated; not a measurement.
{"reaction": "Ti(CH3)Cl3 + SiH2Cl2 → TiHCl3 + SiHCl2CH3", "what": "Exchange of ligands in the gas: CH3 on Ti changes places with H on the Si of SiH2Cl2.", "about": "One reaction of two uncharged molecules in the gas. The first is a precursor for atomic layer or chemical vapour deposition, a fragment of one or the product of its earlier exchanges, and the other a co-reactant, etchant, by-product or radical that it may meet. Such reactions run where doses overlap, and are only analogues of those on a surface. The reaction was listed by rule, so the same pair may react faster in another way, and its molecules may never have been made. Each is taken as a monomer, though some, such as BH3 and many of Al's, dimerise. Formulas show which atoms are joined, and no multiple bonds.", "method": {"program": "PySCF 2.15.1, in Gaussian basis sets with density fitting. Elements beyond Kr have scalar-relativistic core potentials, and lighter ones no relativity.", "search": "The learned potential OrbMol-v2 searched each molecule's shapes, conformers and spins. It sought the path from random guesses with the bonds half made, and by drawing the free molecules together, and followed each saddle down on both sides. Isomers of one complex are taken to interconvert freely.", "structures": "The lowest few forms of each molecule and the lowest path's saddles were relaxed in ωB97X-D3(BJ), in def2-TZVP with def2-SVP on C and H. So were that path's intermediates, and the reactants' complex and the deepest one where the potential binds them by over 34 kJ/mol, in one whole spin. That functional also gave the harmonic vibrations (by finite differences), the dipoles, the Mayer bond orders and the Hirshfeld charges, whose free atoms are spherical, spin-restricted Hartree–Fock ones.", "energies": "Single points on those structures in def2-TZVPD, with no counterpoise correction. ωB97M-V is the main method, and each molecule has the spin that is lowest in it. Open shells are unrestricted, and so is a singlet saddle, pair's complex or molecule with a partly filled d shell, where ωB97X-D3(BJ) finds that lower. Those states were tested for stability only in that functional, from which the others start. The d⁰ molecules of Cr, Ru and Os were tested too, unless a doubt says otherwise, but are taken as open shells only where all four functionals prefer that by 8 kJ/mol or more, since exact exchange favours it. Other singlet molecules are restricted and untested. r²SCAN has no exact exchange, and usually puts barriers too low. Spin–orbit coupling is left out, but for the levels of free O, OH and halogen atoms, which are from separate first-order PBE0 runs in our DFT code.", "CCSD(T)": "On restricted Hartree–Fock orbitals with a frozen core, in def2-TZVPP, plus MP2's change on going to def2-QZVPP. It isn't extrapolated to a complete basis. Transition metals' outer s and p shells, and the d shells of Ga to Br and In to I, are correlated in these valence bases with no counterpoise correction, which overbinds their saddles and complexes (by up to 26 kJ/mol, or 39%, in a few tests in MP2).", "thermal_terms": "Ideal gases at 1 bar, of rigid rotors with unscaled harmonic vibrations, each in one conformer. The entropy of modes under about 100 cm⁻¹ is damped by Grimme's formula. All the methods share these terms.", "rates": "Transition-state theory from the free reactants over each saddle, with Eckart's tunnelling. That is in series with their meeting, as hard spheres 5 Å across, and with the products' parting, by detailed balance with such a meeting (or for a single product, with its falling apart at kT/h). They're forward rates, in the limit of high pressure, with any complex in a steady state. An error of 10 kJ/mol changes one eightfold at 300 °C. The shared entropies' error can be tenfold too, and isn't in the spread."}, "known_errors": ["Against measurements on small molecules, ωB97M-V missed three of our five marks. Its reaction enthalpies are off by 7 kJ/mol on average (8%) in 27 cases with no transition metal, which passed, and by 20 (24%) in 14 with one, which missed. Its 16 rates of abstraction are off threefold on average, which passed. Its 12 other rates are off twentyfold, and their changes between like cases by 106%, which missed. The worst are its only two of transition metals: Ti(NMe2)4 with NH3 is ten million times too slow, for no known reason, and Fe(CO)4 with H2, which changes spin, 20,000 times too fast. Its 20 activation energies are off by 7 kJ/mol (42%), which missed. In that order CCSD(T), which lacks that Ti case, is off by 6%, 16%, elevenfold, eightfold and 21%. Four more cases have no calculated rate. Nearly all the rates are of silanes and germanes, and none is of Mo, W, Ru, Rh or Ir, nor of an exchange between centres, a silylation, an addition to an oxo or a transfer of O.", "In 47 random cases with a rate, most of them small, a separate search from other random starts gave one over ten times higher in 1 (2%), by 300,000 times, and over ten times lower in 2.", "DFT refines only the potential's lowest saddle for a stage, unless that fails. "], "molecules": {"Ti(CH3)Cl3": {"spin": "singlet", "reacting_bonds": ["Ti–C 2.01 Å, order 1.20"], "dipole_D": 1.74, "symmetry_number": 3}, "SiH2Cl2": {"spin": "singlet", "reacting_bonds": ["Si–H 1.47 Å, order 0.94"], "charges_e": ["Si +0.35"], "dipole_D": 1.23, "symmetry_number": 2}, "TiHCl3": {"spin": "singlet", "reacting_bonds": ["Ti–H 1.65 Å, order 0.97"], "dipole_D": 0.0, "symmetry_number": 3}, "SiHCl2CH3": {"spin": "singlet", "reacting_bonds": ["Si–C 1.85 Å, order 1.15"], "charges_e": ["Si +0.36"], "dipole_D": 2.09, "symmetry_number": 1}}, "reaction_enthalpy_at_298_K_kJ_mol": {"ωB97M-V": -2.2, "PW6B95-D3(BJ)": 3.6, "PBE0-D3(BJ)": 2.8, "r²SCAN-D4": 6.4, "CCSD(T)": 4.1, "range": "8.6 kJ/mol, of values near zero", "signs": "differ"}, "of_which_zero_point_kJ_mol": 0.5, "reaction_entropy_at_298_K_J_mol_K": 4.6, "ωB97M-V_reaction_free_energy_at_1_bar_kJ_mol": {"100 °C": -3.9, "200 °C": -4.4, "300 °C": -4.8, "400 °C": -5.2}, "paths": [{"whole_spin": "singlet", "tries": 192, "path": "The lowest found. A lower one may exist.", "stages": [{"saddle_between": "the reactants' complex and the products' complex, by descents in DFT", "imaginary_mode_cm-1": "133i", "enthalpy_over_the_free_reactants_at_298_K_kJ_mol": {"ωB97M-V": 111.8, "PW6B95-D3(BJ)": 87.1, "PBE0-D3(BJ)": 88.1, "r²SCAN-D4": 92.6, "CCSD(T)": 103.3, "range": "24.7 kJ/mol, 26% of their mean size", "signs": "agree"}, "of_which_zero_point_kJ_mol": 10.9, "entropy_at_298_K_J_mol_K": -194.5, "parting": ["Ti–C 2.30 Å, order 0.57", "Si–H 1.57 Å, order 0.55"], "forming": ["Ti–H 1.83 Å, order 0.36", "Si–C 2.14 Å, order 0.61"], "other_bonds_between_the_two": ["Ti–Si 2.62 Å, order 0.42", "Ti–Cl 2.68 Å, order 0.34"], "charge_on_the_first_reactants_atoms_e": -0.07, "structure_Å": "Ti 0.00 0.00 0.00; C -0.26 -1.23 -1.92; H -1.21 -1.29 -2.48; H -0.37 -1.94 -1.09; H 0.56 -1.63 -2.53; Cl 0.43 1.83 1.13; Cl -1.82 -0.81 0.91; Cl 1.71 -1.23 0.55; Cl 1.24 2.46 -3.11; Si 0.15 0.80 -2.49; H 1.07 0.83 -1.23; H -0.14 0.28 -3.84; Cl -1.55 1.54 -1.55"}]}], "rates": {"°C": [100, 200, 300, 400], "log10_rate_constant_cm3_per_molecule_and_s": {"ωB97M-V": [-32.3, -28.8, -26.6, -25.0], "PW6B95-D3(BJ)": [-28.8, -26.1, -24.3, -23.1], "PBE0-D3(BJ)": [-29.0, -26.2, -24.4, -23.1], "r²SCAN-D4": [-29.6, -26.7, -24.8, -23.5], "CCSD(T)": [-31.1, -27.9, -25.8, -24.3], "range": [3.5, 2.7, 2.3, 1.9]}, "ωB97M-V_log10_chance_per_collision": [-22.7, -19.3, -17.1, -15.6], "ωB97M-V_limited_at_300_°C_by": "a saddle", "ωB97M-V_tunnelling_factor_at_the_highest_saddle": [1.0, 1.0, 1.0, 1.0]}, "run_times": ["search over shapes, conformers and spins, with the learned potential OrbMol-v2, 4 runs (5 to 8 atoms): 13 to 32 s each on 4 vCPUs (AMD EPYC, Intel Xeon).", "ωB97X-D3(BJ) relaxations and vibrations, and single points in four functionals, in PySCF, 2 runs (5 to 8 atoms): 83 to 237 s each on 8 vCPUs (AMD EPYC).", "ωB97X-D3(BJ) relaxations and vibrations, and single points in four functionals, in PySCF, 2 runs (5 to 8 atoms): 66 to 168 s each on 4 vCPUs (AMD EPYC).", "search for a reaction's path, with the learned potential OrbMol-v2, 2 runs (13 atoms): 367 to 440 s each on 16 vCPUs (AMD EPYC).", "ωB97X-D3(BJ) saddle search and vibrations, and single points in four functionals, in PySCF (13 atoms): 2,269 s on 16 vCPUs (AMD EPYC).", "CCSD(T) in a triple-zeta basis, and MP2 in that and a quadruple-zeta one, in PySCF (13 atoms): 3,459 s on 32 vCPUs (AMD EPYC).", "CCSD(T) in a triple-zeta basis, and MP2 in that and a quadruple-zeta one, in PySCF, 3 runs (5 to 8 atoms): 189 to 796 s each on 8 vCPUs (AMD EPYC, Intel Xeon).", "CCSD(T) in a triple-zeta basis, and MP2 in that and a quadruple-zeta one, in PySCF (5 atoms): 63 s on 4 vCPUs (AMD EPYC)."]}